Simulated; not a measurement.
{"formula": "ZrO(SO4)", "space_group": "Pnma", "property": "orbital make-up of the electronic states", "method": {"name": "r²SCAN, with Löwdin's projections of the states", "program": "our DFT code", "known_error": "In our tests on 61 crystals, our DFT code and VASP agreed within 0.05 eV on a centre and 1 point on a share nine times in ten, but another choice of orbitals often changes a share by 10 to 60% of itself, and typically moves a centre by 0.1 eV, or by 0.3 for an early metal's d and 0.7 for a metal's p."}, "notes": ["Our DFT code projects the states on free atoms' orbitals, made orthogonal by Löwdin's method, and our own script averages over energy, so counts and shares are approximate.", "A shell's centre is the mean energy of the middle 80% of its filled states, over all its element's atoms, and its marks are the means around their 10% and 90% points. Its count includes its share of the bonds, so a formally empty shell has one too.", "What a shell has below the lowest energy that is counted, as in the 2s bands of N, O and F, is left out, so its count can be short.", "Energies are from the valence-band top, and states are counted down to −12 eV. A shell may have gaps between its marks, so its centre is a mean and needn't be a level. Weight in a distant band can pull a mark far out, and the centre too.", "The shares of the highest filled and the lowest empty state are means over any states that are degenerate with them. Those within 0.3 eV can differ, since a flatter band nearby can outweigh that state.", "The rest of the states lies in shells that aren't named, such as most elements' outer s, or in no orbital, as between the atoms. Most metals' empty p shells aren't projected on, so their neighbours' counts and shares take in part of that weight.", "The remaining notes are on the crystal's structure and ground state.", "The gap in r²SCAN is typically 20 to 30% too narrow, by our tests."], "values": {"filled_shells": {"Zr 4d": {"electrons_per_atom": 1.8, "centre_eV": -3.51, "lower_mark_eV": -8.1, "upper_mark_eV": -1.6}, "S 3p": {"electrons_per_atom": 1.2, "centre_eV": -6.99, "lower_mark_eV": -7.8, "upper_mark_eV": -3.7}, "O 2p": {"electrons_per_atom": 4.9, "centre_eV": -3.19, "lower_mark_eV": -7.5, "upper_mark_eV": -0.9}}, "shares_within_0.3_eV_of_the_valence_band_top_percent": {"O 2p": 98, "Zr 4d": 1, "the rest": 1}, "shares_within_0.3_eV_of_the_conduction_band_bottom_percent": {"Zr 4d": 90, "O 2p": 4, "S 3p": 3, "the rest": 3}, "shares_of_the_highest_filled_state_percent": {"O 2p": 99, "the rest": 1}, "shares_of_the_lowest_empty_state_percent": {"Zr 4d": 91, "S 3p": 4, "O 2p": 2, "the rest": 3}}, "structure": {"cell": {"a": 11.675, "b": 5.563, "c": 6.964}, "sites": [["Zr", "4c", 0.0607, 0.25, 0.1618], ["S", "4c", 0.3462, 0.25, 0.9733], ["O", "4a", 0, 0, 0], ["O", "4c", 0.2253, 0.25, 0.0348], ["O", "4c", 0.4182, 0.25, 0.1476], ["O", "8d", 0.1318, 0.532, 0.3618]], "relaxed_in": "r²SCAN", "starting_structure": "a guess, made by putting other elements into another crystal's structure, and relaxing or resizing it with learned potentials"}, "ground_state": {"method": "r²SCAN", "program": "our DFT code", "energy_above_hull_meV_per_atom": 4, "magnetic_order": "none"}, "run_times": {"this_property": ["Our DFT code, r²SCAN single point with density of states (28 atoms, 60 k-points, 400-point k-mesh for the density of states): 40 s on 16 vCPUs (AMD EPYC)."]}}